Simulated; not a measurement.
{"series": "Adsorption of HBr on AlN(0001)", "what_changes": "how the surface is ended", "about": "These values are gathered from the members' own records, and the series may have further members that aren't given here. A pair of members is compared in the methods that have both. The methods disagree on it if two put it in opposite orders, each by more than any stated margin, and it's otherwise too close to tell if one is within that margin. Signs are counted likewise. A percentage is null where the mean size is within the margin. Agreement between methods doesn't show that they're right.", "quantities": [{"quantity": "adsorption energy, in eV", "methods_and_checks": ["Plane-wave PAW DFT, with one adsorbate in a periodic slab's cell. A learned potential proposed the poses, r²SCAN+rVV10 relaxed the best, and the other functionals took its lowest structure, which they relaxed again on metals and left as it was elsewhere, so another form may be lower in them. Each value is for the lowest structure found in which the adsorbate stays whole, counted from the clean slab and the free adsorbate, and is negative for binding. A member that reacted in every start, or in effect in its lowest structure, is missing. Reactions weren't searched for and no barrier was calculated, so a member with no remark on a lower product may be only metastable too. Members can also differ in their cell, as each one's coverage shows, and unlike surfaces in their slab's thickness and in how fully they're ended."], "members": [{"member": "AlN(0001), with three F for every four top Al atoms", "note": "1.0 per nm²; Br bonded to the surface's Al at 2.46 Å, hydrogen-bonded, with 4 Al–F bonds of the slab opened; the search also met a lower product of a reaction, at -1.37 eV in r²SCAN+rVV10; its class is unchecked against measurements", "r²SCAN+rVV10": -1.13, "rev-vdW-DF2": -0.91, "RPBE-D3": -1.03, "HSE06-D3": -1.22, "ωB97M-V": -0.92}, {"member": "AlN(0001), with NH₂ on three in four of the top Al atoms and NH₃ on the rest", "note": "1.0 per nm²; no bond to the surface; the search also met a lower product of a reaction, at -1.38 eV in r²SCAN+rVV10; its class is unchecked against measurements", "r²SCAN+rVV10": -0.22, "rev-vdW-DF2": -0.19, "RPBE-D3": -0.22, "HSE06-D3": -0.24, "ωB97M-V": -0.21}, {"member": "AlN(0001), with OH on three in four of the top Al atoms and H₂O on the rest", "note": "1.0 per nm²; hydrogen-bonded; counted from a metastable form of the clean slab; the search also met a lower product of a reaction, at -1.13 eV in r²SCAN+rVV10; its class is unchecked against measurements", "r²SCAN+rVV10": -0.24, "rev-vdW-DF2": -0.21, "RPBE-D3": -0.21, "HSE06-D3": -0.25, "ωB97M-V": -0.19}], "agreement": {"margin": 0.05, "all methods": {"on_each_member's_sign": {"agree": 3, "disagree": 0}, "on_each_pair's_order": {"agree": 2, "disagree": 0, "too_close_to_tell": 1}}, "rev-vdW-DF2 against r²SCAN+rVV10": {"on_each_member's_sign": {"agree": 3, "disagree": 0}, "on_each_pair's_order": {"agree": 2, "disagree": 0, "too_close_to_tell": 1}, "mean_difference": 0.0933, "mean_absolute_difference_as_percent_of_the_mean_size": 17.6, "mean_absolute_difference_in_changes_between_members_as_percent_of_their_mean_size": 20.9}, "RPBE-D3 against r²SCAN+rVV10": {"on_each_member's_sign": {"agree": 3, "disagree": 0}, "on_each_pair's_order": {"agree": 2, "disagree": 0, "too_close_to_tell": 1}, "mean_difference": 0.0433, "mean_absolute_difference_as_percent_of_the_mean_size": 8.2, "mean_absolute_difference_in_changes_between_members_as_percent_of_their_mean_size": 11.0}, "HSE06-D3 against r²SCAN+rVV10": {"on_each_member's_sign": {"agree": 3, "disagree": 0}, "on_each_pair's_order": {"agree": 2, "disagree": 0, "too_close_to_tell": 1}, "mean_difference": -0.04, "mean_absolute_difference_as_percent_of_the_mean_size": 7.5, "mean_absolute_difference_in_changes_between_members_as_percent_of_their_mean_size": 8.8}, "ωB97M-V against r²SCAN+rVV10": {"on_each_member's_sign": {"agree": 3, "disagree": 0}, "on_each_pair's_order": {"agree": 2, "disagree": 0, "too_close_to_tell": 1}, "mean_difference": 0.09, "mean_absolute_difference_as_percent_of_the_mean_size": 17.0, "mean_absolute_difference_in_changes_between_members_as_percent_of_their_mean_size": 22.0}}}]}